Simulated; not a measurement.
{"property": "how strain changes a point defect's energies", "host": "quartz-type GeO2", "formula": "GeO2", "defect": "F on a site of O paired with F on a site of O", "symbol": "F_O–F_O", "method": "Plane-wave PAW DFT, in a supercell of 126 sites with one k-point away from Γ, Gaussian smearing of 0.01 eV and no symmetry, at 0 K and without vibrations, dispersion or spin–orbit coupling. Each charge starts from its own lowest site, structure and spin, which a search of many sites, rebonded shapes and random moves had found in r²SCAN and HSE06, without strain and with an older build. HSE06 relaxed the atoms to 0.005 eV/Å without strain, and to 0.01 at each strain of the series. DD-r²SCAN and r²SCAN each moved the atoms again, without strain. Each method has its own lattice and elastic constants, and its cutoff's middle is 510 eV in HSE06, 570 eV in DD-r²SCAN and 570 eV in r²SCAN. DD-r²SCAN is a dielectric-dependent global hybrid on r²SCAN, whose 33.9% of exact exchange is the inverse of r²SCAN's optical permittivity. Each relaxed cell was searched for lower electronic states. A strained one starts from the unstrained structure and magnetic order, so another form may come lower under strain. Dipoles come from the stress less the perfect supercell's, averaged over the defect's own symmetry. Charged formation energies have Kumagai and Oba's correction, with r²SCAN's static permittivity and its slope in the strain. Their dipoles take the band edge's own slope, in place of the program's estimated offset.", "known_error": "Against measurements, and as a share of their mean size, HSE06 missed the volumes of 12 dopants in Si, Ge, GaAs and diamond by 20% on average, the pressure shifts of 16 levels in Si, Ge, GaAs and InP by 19%, and the traceless dipoles of 6 defects in Si and diamond by 26%, with every clear sign right. Most of those levels' shifts are largely the band's own. No other host was checked, and so no oxide or nitride.", "definitions": "Strain and stress are positive in tension. The conventional cell's a lies along x and its b in the plane of x and y, and tensors are listed as xx, yy, zz, yz, xz and xy. The elastic dipole is minus the formation energy's slope in the strain, with the atoms' chemical potentials fixed. The relaxation volume is that energy's slope in the pressure, where 1 Å³ is 6.24 meV/GPa. It's the crystal's change of volume at a fixed number of sites. An atom's listed neighbours are only its nearest, and may leave out bonds that are over about a tenth longer. A charged defect's values depend on where its electrons go, and have the Fermi level tied to the valence band's top unless they name the conduction band. Where a strain splits either edge, dipoles and slopes take its mean, while the series takes the highest valence state and the lowest conduction one. Under biaxial strain the crystal is a film on the named plane with a free face, and under uniaxial stress a bar along the named direction with free sides, both by linear elasticity. Slopes are for the printed orientation under each equivalent plane or direction. The series takes at each sign the one that lowers the energy most, as if the defect could turn. Each charge is oriented and turned by itself, so the difference of two charges' printed slopes needn't be a level's. The values hold only for the printed form and its copies under the host's symmetry. Any form on an unlike site or along an unlike bond wasn't strained, though it can lie close in energy and have slopes of the other sign.", "notes": ["At the charge +2: In the search this pair lay above its separated parts at every Fermi level, so it isn't bound, and would last only while they can't move.", "At the charge -2: In the search this pair lay above its separated parts at every Fermi level, so it isn't bound, and would last only while they can't move.", "In HSE06 the relaxation volume of the charge +2 is -0.7 Å³ by the energies at the two pressures, against -3.1 by the stress, so it's unsure or changes quickly with the volume.", "In HSE06 the relaxation volume of the charge -2 is 2.6 Å³ by the energies at the two pressures, against 0.9 by the stress, so it's unsure or changes quickly with the volume."], "host_crystal": {"space_group": "P3_121", "a_b_c_Å": {"HSE06": [5.066, 5.066, 5.698], "DD-r²SCAN": [4.996, 4.996, 5.633], "r²SCAN": [4.987, 4.987, 5.675]}, "volume_per_atom_Å3": {"HSE06": 14.07, "DD-r²SCAN": 13.53, "r²SCAN": 13.58}, "bulk_modulus_GPa": {"HSE06": 37, "DD-r²SCAN": 39, "r²SCAN": 40}, "elastic_constants_in_HSE06_GPa": {"C11": 62, "C12": 19, "C13": 22, "C14": -3, "C24": 3, "C33": 99, "C44": 37, "C56": -3, "C66": 22}, "band_gap_eV": {"HSE06": 5.51, "DD-r²SCAN": 7.84, "r²SCAN": 4.22}, "gap_under_pressure_meV_per_GPa": {"HSE06": 56.0, "DD-r²SCAN": 51.3, "r²SCAN": 41.7}, "dipole_to_add_per_unit_charge_for_the_conduction_band_in_HSE06_eV": [2.2, 2.2, 1.5, 0.0, 0.0, 0.0]}, "states": [{"charge": 2, "net_spin_μB": 0, "structure_in_HSE06": {"point_group_within_0.1_Å": "1", "in_words": "One F has 2 Ge at 1.87 to 1.91 Å, and lies 0.15 Å from a site of O, which in the perfect crystal has 2 neighbours at a mean 1.74 Å. One F has 1 Ge at 1.72 Å, and lies on a site of O, which in the perfect crystal has 2 neighbours at a mean 1.74 Å. One Ge lies between the sites, with 3 O at 1.70 to 1.72 Å and 1 O at 1.95 Å. A site of Ge, which in the perfect crystal has 4 neighbours at a mean 1.74 Å, is empty, with 3 O at 1.82 to 1.99 Å and 1 F at 1.86 Å from its middle. The host's other largest moves are O by 0.49 Å and O by 0.32 Å.", "nearest_atoms_Å": ["F -0.71 -0.44 1.18", "Ge 1.20 -1.49 -1.16", "F -0.68 3.17 0.36", "O 2.16 -1.55 0.24", "O 0.03 -2.74 -1.12", "Ge -2.32 -0.73 1.71", "O 0.46 -0.04 -1.72", "O 2.59 -1.77 -2.50", "Ge -2.44 3.37 -0.28", "Ge 0.43 3.75 1.80"]}, "Bader_charges_and_volumes_in_HSE06": "F -0.76 e and 15.2 Å³; F -0.73 e and 18.0 Å³; Ge +2.57 e and 7.8 Å³; the perfect host's Ge +2.60 e and 7.5 Å³; the perfect host's O -1.30 e and 17.3 Å³", "elastic_dipole_eV": {"HSE06": [-1.8, -0.4, 1.0, 0.8, 0.7, 1.5], "DD-r²SCAN": [-2.8, -0.2, 1.3, 0.9, 0.8, 1.6], "r²SCAN": [-2.5, 0.0, 1.5, 0.7, 0.9, 1.3]}, "relaxation_volume_Å3": {"HSE06": -3.1, "DD-r²SCAN": -4.1, "r²SCAN": -3.1}, "relaxation_volume_with_the_Fermi_level_at_the_conduction_band_Å3": {"HSE06": 14.9, "DD-r²SCAN": 12.3, "r²SCAN": 10.2}, "slopes_of_the_formation_energy": {"meV_per_%_of_biaxial_strain": {"(0 0 1)": {"HSE06": 27, "DD-r²SCAN": 36, "r²SCAN": 32}}, "meV_per_%_of_strain_under_uniaxial_stress": {"[1 0 0]": {"HSE06": 18, "DD-r²SCAN": 29, "r²SCAN": 27}, "[1 1 0]": {"HSE06": -11, "DD-r²SCAN": -13, "r²SCAN": -12}, "[0 1 0]": {"HSE06": 23, "DD-r²SCAN": 23, "r²SCAN": 17}}}}, {"charge": 0, "net_spin_μB": 0, "structure_in_HSE06": {"point_group_within_0.1_Å": "1", "in_words": "One F has 1 Ge at 1.74 Å, and lies on a site of O, which in the perfect crystal has 2 neighbours at a mean 1.74 Å. One F lies between the sites, with 1 Ge at 1.75 Å. One Ge lies between the sites, with 2 O at 1.75 to 1.76 Å, 1 F at 1.75 Å and 1 Ge at 2.48 Å. A site of Ge, which in the perfect crystal has 4 neighbours at a mean 1.74 Å, is empty, with 2 O at 1.57 to 1.65 Å and 1 F at 1.78 Å from its middle. A site of O, which in the perfect crystal has 2 neighbours at a mean 1.74 Å, is empty, with 1 Ge at 1.59 Å from its middle. The host's other largest moves are O by 0.52 Å and O by 0.42 Å.", "nearest_atoms_Å": ["F -1.74 -0.58 0.90", "F 1.77 0.66 -1.12", "Ge -0.35 -0.01 0.00", "O -0.46 1.70 0.37", "Ge 1.02 -1.71 1.19", "O -0.81 -0.23 -1.68", "Ge 2.70 0.10 -2.50", "O -2.76 1.45 2.19"]}, "Bader_charges_and_volumes_in_HSE06": "F -0.75 e and 16.3 Å³; F -0.78 e and 12.8 Å³; Ge +1.98 e and 11.3 Å³", "elastic_dipole_eV": {"HSE06": [2.4, 1.4, -0.8, 2.2, -2.9, 1.7], "DD-r²SCAN": [2.4, 2.0, -1.0, 2.3, -2.6, 1.5], "r²SCAN": [2.8, 1.9, -1.0, 2.2, -2.1, 1.1]}, "relaxation_volume_Å3": {"HSE06": 6.1, "DD-r²SCAN": 6.6, "r²SCAN": 7.2}, "slopes_of_the_formation_energy": {"meV_per_%_of_biaxial_strain": {"(0 0 1)": {"HSE06": -42, "DD-r²SCAN": -48, "r²SCAN": -52}}, "meV_per_%_of_strain_under_uniaxial_stress": {"[1 0 0]": {"HSE06": -24, "DD-r²SCAN": -22, "r²SCAN": -23}, "[1 1 0]": {"HSE06": -27, "DD-r²SCAN": -29, "r²SCAN": -27}, "[0 1 0]": {"HSE06": 4, "DD-r²SCAN": -1, "r²SCAN": -2}}}}, {"charge": -2, "net_spin_μB": 0, "structure_in_HSE06": {"point_group_within_0.1_Å": "1", "in_words": "One F lies between the sites, with 1 Ge at 1.83 Å. One F lies between the sites, with 1 Ge at 1.87 Å. A site of O, which in the perfect crystal has 2 neighbours at a mean 1.74 Å, is empty, with 1 Ge at 1.33 Å and 1 Ge at 1.50 Å from its middle. A site of O, which in the perfect crystal has 2 neighbours at a mean 1.74 Å, is empty, with 1 Ge at 1.27 Å and 1 Ge at 1.53 Å from its middle. The host's other largest moves are Ge by 0.49 Å, O by 0.44 Å, Ge by 0.44 Å and O by 0.43 Å.", "nearest_atoms_Å": ["F -1.03 1.31 0.75", "F 0.58 -0.60 -0.95", "Ge 0.37 -2.20 -1.89", "Ge 0.51 1.92 -0.06", "Ge 1.55 0.14 1.39", "Ge -1.73 -2.23 -0.52", "O 0.21 3.58 0.55", "O 2.92 -0.54 0.48"]}, "Bader_charges_and_volumes_in_HSE06": "F -0.80 e and 13.5 Å³; F -0.81 e and 13.1 Å³", "elastic_dipole_eV": {"HSE06": [1.2, 2.1, -5.7, 0.7, 1.8, -0.7], "DD-r²SCAN": [1.5, 2.4, -6.8, 0.7, 2.0, -0.8], "r²SCAN": [2.3, 2.3, -6.8, 0.6, 1.9, -0.6]}, "relaxation_volume_Å3": {"HSE06": 0.9, "DD-r²SCAN": 1.5, "r²SCAN": 3.1}, "relaxation_volume_with_the_Fermi_level_at_the_conduction_band_Å3": {"HSE06": -17.0, "DD-r²SCAN": -15.0, "r²SCAN": -10.3}, "slopes_of_the_formation_energy": {"meV_per_%_of_biaxial_strain": {"(0 0 1)": {"HSE06": -58, "DD-r²SCAN": -67, "r²SCAN": -77}}, "meV_per_%_of_strain_under_uniaxial_stress": {"[1 0 0]": {"HSE06": -17, "DD-r²SCAN": -19, "r²SCAN": -26}, "[1 1 0]": {"HSE06": -18, "DD-r²SCAN": -20, "r²SCAN": -20}, "[0 1 0]": {"HSE06": -30, "DD-r²SCAN": -34, "r²SCAN": -33}}}}], "levels": [{"transition": "(+2/0)", "notes": ["These charges' lowest forms are different centres, on unlike sites, along unlike axes or with their parts exchanged. So this level and its shifts hold only if the defect can move from one to the other."], "above_the_valence_band_eV": {"HSE06": 3.14, "DD-r²SCAN": 4.38, "r²SCAN": 2.23}, "growth_of_its_distance_from_the_valence_band_meV_per_GPa": {"HSE06": 29, "DD-r²SCAN": 34, "r²SCAN": 32}, "growth_of_its_distance_from_the_conduction_band_meV_per_GPa": {"HSE06": 27, "DD-r²SCAN": 18, "r²SCAN": 9}}, {"transition": "(0/-2)", "notes": ["These charges' lowest forms are different centres, on unlike sites, along unlike axes or with their parts exchanged. So this level and its shifts hold only if the defect can move from one to the other.", "In r²SCAN it lies outside the gap."], "above_the_valence_band_eV": {"HSE06": 5.4, "DD-r²SCAN": 6.76, "r²SCAN": 4.38}, "growth_of_its_distance_from_the_valence_band_meV_per_GPa": {"HSE06": -16, "DD-r²SCAN": -16, "r²SCAN": -13}, "growth_of_its_distance_from_the_conduction_band_meV_per_GPa": {"HSE06": 72, "DD-r²SCAN": 68, "r²SCAN": 55}}], "agreement_of_the_methods": "Each of the defect's volumes and slopes has 3 methods. Of the 20 that aren't close to zero, they agree on every sign, and their range is a median 24% of the largest size. They agree on the order of the charges' volumes.", "series_in_HSE06": {"hydrostatic_pressure": {"volume_change_%": [-1.5, 0.0, 1.5], "pressure_GPa": [0.57, 0.0, -0.55], "band_gap_eV": [5.543, 5.513, 5.48], "charge_+2": {"change_in_formation_energy_meV": [-3, 0, 2], "the_same_at_the_conduction_band_meV": [57, 0, -64], "mean_distance_from_F_to_its_2_nearest_Ge_Å": [1.891, 1.893, 1.895], "mean_distance_from_F_to_its_1_nearest_Ge_Å": [1.715, 1.715, 1.715]}, "charge_0": {"change_in_formation_energy_meV": [22, 0, -22], "mean_distance_from_F_to_its_1_nearest_Ge_Å": [1.751, 1.749, 1.748]}, "charge_-2": {"change_in_formation_energy_meV": [9, 0, -10], "mean_distance_from_F_to_its_1_nearest_Ge_Å": [1.854, 1.85, 1.848]}, "(+2/0)_between_different_centres_above_the_valence_band_eV": [3.148, 3.135, 3.123], "(0/-2)_between_different_centres_above_the_valence_band_eV": [5.392, 5.399, 5.405]}, "biaxial_strain_on_(0 0 1)": {"strain_%": [-2.0, -1.0, 0.0, 1.0, 2.0], "stress_GPa": [-1.51, -0.73, 0.0, 0.7, 1.36], "volume_change_per_unit_strain": 1.55, "band_gap_eV": [5.557, 5.546, 5.513, 5.474, 5.432], "rise_of_the_valence_top_beyond_its_mean_slope_meV": [26, 3, 0, 0, 0], "charge_+2": {"change_in_formation_energy_meV": [2, -16, 0, 17, 28], "the_same_at_the_conduction_band_meV": [90, 50, 0, -62, -134], "mean_distance_from_F_to_its_2_nearest_Ge_Å": [1.89, 1.892, 1.893, 1.894, 1.896], "mean_distance_from_F_to_its_1_nearest_Ge_Å": [1.716, 1.715, 1.715, 1.714, 1.714]}, "charge_0": {"change_in_formation_energy_meV": [91, 44, 0, -42, -82], "mean_distance_from_F_to_its_1_nearest_Ge_Å": [1.752, 1.75, 1.749, 1.748, 1.746]}, "charge_-2": {"change_in_formation_energy_meV": [88, 62, 0, -62, -118], "mean_distance_from_F_to_its_1_nearest_Ge_Å": [1.855, 1.853, 1.85, 1.849, 1.847]}, "(+2/0)_between_different_centres_above_the_valence_band_eV": [3.179, 3.165, 3.135, 3.106, 3.08], "(0/-2)_between_different_centres_above_the_valence_band_eV": [5.398, 5.408, 5.399, 5.389, 5.381]}, "uniaxial_stress_along_[1 0 0]_unless_another_is_named": {"strain_%": [-1.0, 0.0, 1.0], "stress_GPa": [-0.52, 0.0, 0.54], "volume_change_per_unit_strain": 0.58, "band_gap_eV": [5.525, 5.513, 5.498], "charge_+2": {"direction": ["[0 1 0]", null, "[1 1 0]"], "change_in_formation_energy_meV": [-16, 0, -13], "the_same_at_the_conduction_band_meV": [8, 0, -43], "mean_distance_from_F_to_its_2_nearest_Ge_Å": [1.893, 1.893, 1.893], "mean_distance_from_F_to_its_1_nearest_Ge_Å": [1.715, 1.715, 1.715]}, "charge_0": {"direction": ["[0 1 0]", null, "[1 1 0]"], "change_in_formation_energy_meV": [-2, 0, -28], "mean_distance_from_F_to_its_1_nearest_Ge_Å": [1.748, 1.749, 1.748]}, "charge_-2": {"direction": ["[1 0 0]", null, "[0 1 0]"], "change_in_formation_energy_meV": [19, 0, -32], "mean_distance_from_F_to_its_1_nearest_Ge_Å": [1.852, 1.85, 1.851]}, "(+2/0)_between_different_centres_above_the_valence_band_eV": [3.142, 3.135, 3.128], "(0/-2)_between_different_centres_above_the_valence_band_eV": [5.41, 5.399, 5.397]}}, "run_times": ["HSE06 relaxation and search for lower states of the perfect supercell, in the DFT code (126 atoms): 28 s on one H200.", "HSE06 relaxation and search for lower states, in the DFT code, 3 runs (126 atoms): 25 to 26 s each on one H100.", "HSE06 relaxations and searches for lower states under strain of the perfect supercell, in the DFT code, 5 runs (126 atoms): 38 to 70 s each on one H200.", "HSE06 relaxations and searches for lower states under strain, in the DFT code, 3 runs (126 atoms): 145 to 149 s each on one H100.", "DD-r²SCAN relaxation and search for lower states of the perfect supercell, in the DFT code (126 atoms): 34 s on one H200.", "DD-r²SCAN relaxation and search for lower states, in the DFT code, 3 runs (126 atoms): 35 to 36 s each on one H100.", "r²SCAN relaxation and search for lower states of the perfect supercell, in the DFT code (126 atoms): 163 s on 8 vCPUs (AMD EPYC).", "r²SCAN relaxation and search for lower states, in the DFT code, 3 runs (126 atoms): 137 to 430 s each on 8 vCPUs (AMD EPYC 9755, Intel Xeon)."]}